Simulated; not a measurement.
{"property": "nucleation of a metal on a surface: a small cluster, flat against heaped", "metal": "Au", "atoms": 2, "substrate": "Mo(110), with half a layer of O in threefold hollows (2×1)", "series": ["Au clusters on Mo(110), with half a layer of O in threefold hollows (2×1), by the number of atoms", "Clusters of 2 atoms on Mo(110), with half a layer of O in threefold hollows (2×1), by the metal", "Clusters of 2 Au atoms, by the substrate"], "slab": "The slab was cut from the bulk crystal, with 4 atomic layers. The lowest 2 are held at the bulk's places. Its cell has 72 atoms. The pattern of O is borrowed from W(110).", "method": "Plane-wave PAW DFT, with a dipole correction, a 3×3 k-mesh and 0.15 eV of Gaussian smearing, from which the energies are extrapolated to none. r²SCAN+rVV10 (cutoff 570 eV) chose the structures. RPBE (510 eV) and PBEsol (510 eV) relaxed those again wherever they give a value, with no wider search. All are on r²SCAN+rVV10's lattice. In the DFT code each final energy had a search for lower electronic states with collinear spins, which doesn't try every magnetic order. There is no spin–orbit, zero-point or thermal term, and no vibrations were calculated. The free atom is in each method's lowest state, which needn't be the real atom's.", "search": "The learned potentials PET-MAD-S v1.6.0 and PET-OMat-S v1.0.0 (with D3) and a third one relaxed 366 random, grown and altered starts, and any that split or came within 4.3 Å of its periodic image was dropped. r²SCAN+rVV10 at 450 eV on a 2×2 k-mesh shifted off Γ began to relax 10 of their low structures, and went on with 7, of which 3 had the full settings. A potential also chose some of the relaxations' steps, but every structure here ends on DFT's own forces (at most 0.06 eV/Å, or 0.08 in the other relaxed methods).", "definitions": "A cluster is heaped if an atom sits on top of others, or stands over 1.2 Å above one and clearly further from the slab, so an upright one counts. Any other is called flat, and can be tilted, puckered or even three-dimensional. Either may be a saddle. One under which a bond of the slab has parted counts apart, as reacted. Reactions, alloying and defects weren't searched for. But for their difference, the energies are of the lower of flat and heaped, and a positive binding is a gain.", "known_errors": "This method missed our own marks against measurements. In r²SCAN+rVV10, dimers' binding on metals had a median error of 47% (0.09 eV; always guessing the measured median gives 34%), too strong in 6 of 14, with the right sign in 10 of 11 changes over 0.1 eV. Lone atoms' binding, nearly all on metals, had a median error of 26% (0.53 eV; always guessing the measured median gives 15%), too strong in 21 of 26, with the right sign in 48 of 62 changes over 0.1 eV. Whether the flat cluster of six is the lower gave the observed wetting in 50 of 59 pairs, and wrongly said 'wets' in 9 and 'does not wet' in 0, while guessing that metals alone are wetted gets 50. No nitride, silica or passivated face was among these. A search of twice the effort from another seed, on 25 random pairs of this sort, ended over 0.1 eV lower for 8 of 129 structures and as much higher for 1 (by at most 1.2 eV, or 11% of that one's binding against free atoms). It found 6 forms that the first hadn't, and missed 3. With a denser mesh (and a metal one layer thicker) or a wider sheet, the binding per atom of 12 clusters of four against free atoms moved by at most 0.09 eV (2%). Heaped less flat moved by at most 0.11 eV (10% of its mean size), but for one case whose new search missed the lowest heap, by 2.0 eV.", "energies_eV": {"heaped less flat, for the whole cluster (positive if flat is lower)": {"r²SCAN+rVV10": 1.48, "RPBE": 0.79, "PBEsol": 1.41}, "binding per atom, against lone adatoms": {"r²SCAN+rVV10": 0.1, "RPBE": 0.05, "PBEsol": 0.12}, "binding of the last atom, against a lone adatom": {"r²SCAN+rVV10": 0.2, "RPBE": 0.1, "PBEsol": 0.23}, "energy per atom over the bulk metal": {"r²SCAN+rVV10": 0.39, "RPBE": 0.18, "PBEsol": 0.37}, "binding per atom, against free atoms": {"r²SCAN+rVV10": 3.43, "RPBE": 2.27, "PBEsol": 3.36}}, "agreement_on_the_sign": {"heaped less flat, for the whole cluster (positive if flat is lower)": "all 3 methods agree", "binding per atom, against lone adatoms": "all 3 methods agree"}, "structures_in_r²SCAN+rVV10": {"surface_cell_ang": [[10.89, 0.0], [-3.63, 10.27]], "flat": {"shape": "a line", "raised_atoms": 0, "distances_between_neighbours_ang": [2.82], "each_atom's_nearest_in_the_slab_ang": ["Mo 2.73, Mo 2.76, Mo 2.77, O 2.97, O 3.05", "Mo 2.75, Mo 2.76, Mo 2.77, O 2.99, O 3.08"], "heights_over_the_clean_slab's_highest_atom_but_H_ang": [1.1, 1.07], "largest_move_of_a_slab_atom_but_H_ang": 0.14, "bader_charge_e": -0.62, "atoms'_Hirshfeld_moments_muB": [0.0, 0.0], "moment_of_the_cell_muB": 0.0, "work_function_eV": 4.84, "binding_within_the_cluster_lifted_off_and_frozen_eV": 2.01, "binding_of_that_frozen_cluster_to_the_slab_eV": 4.86, "distance_to_its_periodic_image_ang": 8.1, "atoms_from_its_middle_ang": ["Au 0.50 -1.32 0.01", "Au -0.50 1.32 -0.01"], "nearest_slab_atoms_ang": ["Mo 1.79 -2.29 -2.19", "Mo 0.86 0.31 -2.18", "Mo -0.05 2.88 -2.24", "Mo -1.80 0.20 -2.19", "Mo -0.86 -2.37 -2.16", "O 3.26 -1.43 -1.07", "O -3.27 1.13 -1.10", "O -2.35 -1.46 -1.08", "O 2.40 1.17 -1.06", "O 1.41 3.73 -1.08", "Mo -2.64 2.78 -2.16"]}, "heaped": {"shape": "a line", "raised_atoms": 1, "distances_between_neighbours_ang": [2.5], "each_atom's_nearest_in_the_slab_ang": ["O 4.30", "Mo 2.68, Mo 2.73, Mo 2.76, O 2.96, O 3.01"], "heights_over_the_clean_slab's_highest_atom_but_H_ang": [3.4, 1.0], "largest_move_of_a_slab_atom_but_H_ang": 0.1, "bader_charge_e": -0.5, "atoms'_Hirshfeld_moments_muB": [0.0, 0.0], "moment_of_the_cell_muB": 0.0, "work_function_eV": 5.45, "binding_within_the_cluster_lifted_off_and_frozen_eV": 2.46, "binding_of_that_frozen_cluster_to_the_slab_eV": 2.92, "distance_to_its_periodic_image_ang": 10.5, "atoms_from_its_middle_ang": ["Au -0.06 0.34 1.20", "Au 0.06 -0.34 -1.20"], "nearest_slab_atoms_ang": ["Mo 0.50 1.18 -3.36", "Mo -1.21 -1.56 -3.29", "Mo 1.42 -1.46 -3.33", "O -2.71 -0.62 -2.22", "O 2.89 -0.59 -2.20", "O 1.98 2.00 -2.20", "Mo -2.10 1.02 -3.30"]}}, "lone_adatom": {"binding_against_the_free_atom_eV": {"r²SCAN+rVV10": 3.33, "RPBE": 2.22, "PBEsol": 3.24}, "in_r²SCAN+rVV10": {"each_atom's_nearest_in_the_slab_ang": ["Mo 2.72, Mo 2.74, Mo 2.74, O 2.98, O 3.01"], "heights_over_the_clean_slab's_highest_atom_but_H_ang": [1.03], "largest_move_of_a_slab_atom_but_H_ang": 0.09, "bader_charge_e": -0.33, "atoms'_Hirshfeld_moments_muB": [0.0], "moment_of_the_cell_muB": 0.0, "work_function_eV": 4.91}}, "free_atom's_unpaired_electrons": {"r²SCAN+rVV10": 1.0, "RPBE": 1.0, "PBEsol": 1.0}, "bulk_metal_cohesive_energy_eV": {"r²SCAN+rVV10": 3.82, "RPBE": 2.46, "PBEsol": 3.73}, "clean_slab_in_r²SCAN+rVV10": {"work_function_eV": 5.16}, "run_times": ["relaxations with a learned potential, and not DFT, 3 runs (73 to 74 atoms): 5 to 13 s each on one shared H100.", "search for a cluster's structures on the learned potential PET-MAD-S v1.6.0, 2 runs (73 to 74 atoms): 106 to 242 s each on 8 vCPUs (Intel Xeon).", "search for a cluster's structures on the learned potential PET-OMat-S v1.0.0, 2 runs (73 to 74 atoms): 435 to 855 s each on 8 vCPUs (AMD EPYC).", "r²SCAN+rVV10 points of a first look at a cluster, in the DFT code, 2 runs (73 to 74 atoms): 12 to 14 s each on one H100.", "r²SCAN+rVV10 points of a first look at a cluster (first steps chosen on PET-MAD-S v1.6.0, corrected to them), in the DFT code, 6 runs (73 to 74 atoms): 19 to 29 s each on one H100.", "r²SCAN+rVV10 points of a first look at a cluster (first steps chosen on PET-OMat-S v1.0.0, corrected to them), in the DFT code, 6 runs (73 to 74 atoms): 16 to 29 s each on one H100.", "r²SCAN+rVV10 points that relax a cluster (first steps chosen on PET-OMat-S v1.0.0, corrected to them), in the DFT code, 3 runs (74 atoms): 33 to 56 s each on one H100.", "r²SCAN+rVV10 points that relax a cluster (first steps chosen on PET-MAD-S v1.6.0, corrected to them), in the DFT code (74 atoms): 16 s on one H100.", "r²SCAN+rVV10 points that relax a cluster, with the search for lower states (first steps chosen on PET-MAD-S v1.6.0, corrected to them), in the DFT code, 4 runs (73 to 74 atoms): 51 to 94 s each on one H100.", "RPBE points that relax a cluster, with the search for lower states (first steps chosen on PET-MAD-S v1.6.0, corrected to them), in the DFT code, 3 runs (73 to 74 atoms): 35 to 56 s each on one H100.", "PBEsol points that relax a cluster, with the search for lower states (first steps chosen on PET-MAD-S v1.6.0, corrected to them), in the DFT code, 3 runs (73 to 74 atoms): 32 to 50 s each on one H100.", "r²SCAN+rVV10 single points of a cluster lifted off its slab, with the search for lower states, in the DFT code, 2 runs (2 atoms): 9 to 10 s each on one H100.", "r²SCAN+rVV10 relaxation of a clean slab (72 atoms): 692 s on 16 vCPUs (AMD EPYC).", "test of whether clusters break a slab's bonds, on the learned potential PET-MAD-S v1.6.0 (76 atoms): 111 s on 4 vCPUs (Intel Xeon).", "test of whether clusters break a slab's bonds, on the learned potential PET-OMat-S v1.0.0 (76 atoms): 172 s on 4 vCPUs (Intel Xeon).", "drawing of a cluster's random starts, 14 runs (73 to 78 atoms): 2 to 4 s each on 4 vCPUs (AMD EPYC, Intel Xeon).", "RPBE relaxation of a clean slab, 2 runs (72 atoms): 84 to 401 s each on 16 vCPUs (AMD EPYC).", "PBEsol relaxation of a clean slab, 2 runs (72 atoms): 57 to 295 s each on 16 vCPUs (AMD EPYC).", "r²SCAN+rVV10 single point of a clean slab, with the search for lower states, in the DFT code (72 atoms): 1,004 s on 16 vCPUs (Intel Xeon).", "r²SCAN+rVV10 states of a free atom in the DFT code (1 atoms): 41 s on 8 vCPUs (AMD EPYC).", "r²SCAN+rVV10 relaxation of a bulk metal in the DFT code (1 atoms): 11 s on 8 vCPUs (AMD EPYC).", "RPBE single point of a clean slab, with the search for lower states, in the DFT code (72 atoms): 368 s on 16 vCPUs (AMD EPYC).", "RPBE states of a free atom in the DFT code (1 atoms): 12 s on 8 vCPUs (AMD EPYC).", "RPBE relaxation of a bulk metal in the DFT code (1 atoms): 10 s on 8 vCPUs (AMD EPYC).", "PBEsol single point of a clean slab, with the search for lower states, in the DFT code (72 atoms): 280 s on 16 vCPUs (AMD EPYC).", "PBEsol states of a free atom in the DFT code (1 atoms): 11 s on 8 vCPUs (AMD EPYC).", "PBEsol relaxation of a bulk metal in the DFT code (1 atoms): 8 s on 8 vCPUs (AMD EPYC)."]}